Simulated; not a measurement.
{"property": "migration barrier, by several methods", "host": "Si", "host_structure": "diamond-cubic", "defect": "interstitial Ti", "charge": 0, "unpaired_electrons": 2, "definition": "The highest point of the lowest path that was found on which the guest can travel without end in at least one direction, counted from the defect's lowest form (a form is a relaxed local minimum), at a fixed charge and spin. As for diffusion in equilibrium, the path needn't pass through that form, though a guest that starts there has to get out of it first. The guest may take a host atom's site while that atom stays beside it (within 3.3 Å for the lowest form, unless the path has a lower one, and about 4.7 Å on the way, or 0.3 Å more in the larger cell). It leaves out the energy to form the defect, and any trapping at others. That path is r²SCAN's, for travel in all three dimensions. A rough first look in r²SCAN tried the charges +2, +1 and 0. This one was taken as the lowest of those over part of the gap. It needn't be the stable one at a given Fermi level.", "in_every_method": "The structures are r²SCAN's, in fixed supercells on the host's r²SCAN lattice, and the other methods' values are at those. A method shares the doubts of those that it builds on. There is no zero-point, thermal or spin–orbit term, and the two functionals have no added dispersion term. The number of unpaired electrons is held.", "check_against_measurements": "The measured barriers were of guests and vacancies, mostly in silicon, all under 2.1 eV, and none of a halogen. RPA+ and CCSD(T) came no nearer than r²SCAN. The search can miss a lower form or path, which no later method would mend, and a measured barrier can include trapping or be along a harder direction.", "methods": [{"method": "r²SCAN", "program": "dft", "how": "Plane-wave PAW DFT, on the host's r²SCAN lattice, with the supercell fixed and all atoms free. Forms were relaxed from many starts and joined by climbing-image elastic bands, in r²SCAN at 420 eV, in 64 sites with 2×2×2 k-points. The search then went on from its low forms and hops in 216 sites with one mean-value k-point. In all it took 80 relaxations and 30 bands in r²SCAN. r²SCAN's barrier is from single points on the deciding structures, at 520 eV with 2×2×2 k-points. Those runs were made earlier, and aren't among the times below.", "known_error": "It missed 20 measured barriers in covalent semiconductors by 0.11 eV on average (at worst 0.75 too low).", "barrier_eV": 1.86}, {"method": "HSE06", "program": "dft", "how": "r²SCAN's value, plus the change from r²SCAN to HSE06 in self-consistent single points, in 64 sites at 520 eV with 2×2×2 k-points.", "known_error": "It missed 20 measured barriers in covalent semiconductors by 0.14 eV on average (at worst 0.76 too low).", "barrier_eV": 1.8}, {"method": "RPA+ on r²SCAN's orbitals", "program": "dft", "how": "r²SCAN's value, plus the change from r²SCAN to exact exchange with random-phase correlation and a local short-range correction, evaluated once on r²SCAN's orbitals. That is for the whole cell of 64 sites at 500 eV, without the cores' correlation, at the one k-point (½, ½, 0).", "known_error": "It missed 19 measured barriers in covalent semiconductors by 0.11 eV on average (at worst 0.78 too low). Another k-point moved its change by up to 0.24 eV in a test with a small gap, and by 0.03 or less in four others.", "doubts": ["Some of these results are doubtful; see the notes after them."], "barrier_eV": 1.92, "each_run_with_its_scf": ["9.5 minutes on 32 vCPUs, with 16 GiB", "9.1 minutes on 32 vCPUs, with 16 GiB"], "notes_on_the_results": {"doubts": ["r²SCAN's gap at that k-point is only 0.39 eV in one structure, and the RPA is unsure at small gaps."]}}, {"method": "RPA+ on HSE06's orbitals", "program": "dft", "how": "HSE06's value, plus the change from HSE06 to exact exchange with random-phase correlation and a local short-range correction, evaluated once on HSE06's orbitals. That is for the whole cell of 64 sites at 500 eV, without the cores' correlation, at the one k-point (½, ½, 0).", "known_error": "It missed 20 measured barriers in covalent semiconductors by 0.11 eV on average (at worst 0.77 too low). Other k-points moved its change by up to 0.05 eV in five hops in Si and Ge.", "doubts": ["Some of these results are doubtful; see the notes after them."], "barrier_eV": 1.88, "each_run_with_its_scf": ["10.5 minutes on 32 vCPUs, with 24 GiB", "10.7 minutes on 32 vCPUs, with 24 GiB"], "notes_on_the_results": {"doubts": ["The program warned of gap_may_close, as given below."]}}, {"method": "CCSD(T) embedded in RPA+", "program": "dft", "how": "The value in RPA+ on HSE06's orbitals, plus the change when coupled cluster with singles, doubles and perturbative triples replaces it for 56 electrons on and around 1 Ti and 7 Si, in the same cell and at the same k-point. It keeps about 8 to 11 virtual natural orbitals for each occupied one, with an MP2 correction for more. The rest of the crystal stays in RPA+.", "known_error": "It missed 20 measured barriers in covalent semiconductors by 0.11 eV on average (at worst 0.73 too low). A larger region or more virtual orbitals moved it by up to 0.03 eV in five simple closed-shell hops.", "doubts": ["Some of these results are doubtful; see the notes after them."], "barrier_eV": 2.05, "each_run_with_its_scf_and_rpa": ["56.4 minutes on 60 vCPUs, with 92 GiB", "58.4 minutes on 60 vCPUs, with 90 GiB"], "notes_on_the_results": {"doubts": ["The program warned of embedding_orbital_count_uncertain and gap_may_close, as given below."]}}], "warnings_in_those_runs": {"gap_may_close": "In an SCF for embedding: The band gap may be spurious or overestimated because this calculation uses exact exchange with too few k-points.", "correlation_precision": "With these settings, the correlated method runs partly below double precision.", "embedding_orbital_count_uncertain": "The ccsd_t region doesn't have a well-defined number of occupied orbitals, so its energy can jump between runs."}, "structures": {"about": "r²SCAN's places in the smaller cell, in Å, of the atoms near the change, at the minimum and then at the saddle, where like atoms are paired by nearness. The saddle needn't lie beside the minimum, so the arrows needn't show a single hop, and an atom's periodic image may be nearer to the guest than the place that is shown. A star marks CCSD(T)'s region.", "unit_cell_ang": [[5.444, 0.0, 0.0], [0.0, 5.444, 0.0], [0.0, 0.0, 5.444]], "supercell_ang": [[0.0, -10.888, 0.0], [-10.888, 0.0, 0.0], [0.0, 0.0, -10.888]], "atoms": ["Ti* 0.00 0.00 0.00 → -0.68 -0.68 0.67", "Si* -1.40 1.40 1.41 → -1.39 1.47 1.39", "Si* 0.01 -2.74 -0.02 → 0.04 -2.84 -0.05", "Si* 1.41 -1.41 1.44 → 1.55 -1.37 1.50", "Si* -2.77 -0.02 -0.02 → -2.90 0.00 -0.16", "Si* 1.42 1.44 -1.42 → 1.33 1.32 -1.33", "Si* -1.44 -1.42 -1.42 → -1.51 -1.37 -1.55", "Si* 0.02 -0.02 2.78 → 0.16 0.00 2.90", "Si 0.01 -0.01 -2.74 → -0.02 -0.01 -2.75", "Si 2.74 -0.01 -0.02 → 2.75 -0.01 0.02", "Si 0.02 2.78 -0.02 → -0.01 2.75 0.00"]}, "run_times": ["r²SCAN single point, in the DFT code, 2 runs (65 atoms): 24 s each on 16 vCPUs (AMD EPYC).", "HSE06 single point, in the DFT code, 2 runs (65 atoms): 162 to 195 s each on 16 vCPUs (AMD EPYC).", "RPA+ single point on r²SCAN's orbitals, in the DFT code, 2 runs (65 atoms): 550 to 573 s each on 32 vCPUs (AMD EPYC).", "RPA+ single point on HSE06's orbitals, in the DFT code, 2 runs (65 atoms): 633 to 644 s each on 32 vCPUs (AMD EPYC).", "CCSD(T) within RPA+ single point on HSE06's orbitals, in the DFT code, 2 runs (65 atoms): 3,386 to 3,506 s each on 60 vCPUs (Intel Xeon)."]}